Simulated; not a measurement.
{"formula": "Sr6AlIr2O12", "space_group": "C2/m", "property": "phonon spectrum", "method": {"name": "harmonic phonons by finite displacements in r²SCAN", "program": "The DFT code for the forces and phonopy 4.13 for the interpolation, with our own scripts for the force constants and sums", "known_error": "In our tests on crystals that r²SCAN makes magnetic metals, the highest optical frequency at Γ, without any longitudinal shift, was typically 4% from the measured one and at worst 19% (12 crystals), but it gave a stable ferromagnet (hcp Co) a large imaginary mode in two programs."}, "notes": ["The force constants are from frozen waves at 6 distinct wavevectors, on a superlattice that is at least 10 Å across.", "The electrons are smeared by 0.15 eV, which weakens any anomaly that comes from the Fermi surface.", "The sums over the modes are given whether or not the crystal survives to each temperature, and leave out anharmonicity, thermal expansion, the electrons' part and the spins' part.", "The k-points can move a metal's low modes far: in our tests a denser mesh raised one by half in one metal, and made a large imaginary one real in another.", "The spectrum is that of this magnetic state, and weak moments that the real metal lacks could hide an instability.", "An instability that the Fermi surface causes between the calculated wavevectors could be missed, as could a weak one to a uniform strain.", "The Debye temperature is that of a Debye spectrum with the same mean frequency, and can lie far from the usual one, which rests on the sound waves.", "The dispersion's lines are in the reciprocal axes of the conventional cell, and run from Γ up to the wave that doubles the primitive cell. A point with * is interpolated, which is least sure for the lowest branches, and can make a real mode imaginary.", "Wavevectors q are in the reciprocal axes of the conventional cell.", "The values leave out spin–orbit coupling.", "The remaining notes are on the crystal's structure and ground state.", "Without a U, r²SCAN can turn an insulating oxide or halide with moments into a metal.", "The magnetic orders were compared without spin–orbit coupling, which is strong on Ir, and can change which is lowest.", "r²SCAN can give a metal moments that are too large, or that the real one lacks, and can choose the wrong order."], "caution": "Some of these results are doubtful; see the notes after them.", "structure": {"cell": {"a": 16.41, "b": 5.459, "c": 6.862, "beta": 113.42}, "sites": [["Sr", "4i", 0.1132, 0, 0.7031], ["Sr", "4i", 0.2107, 0, 0.2906], ["Sr", "4i", 0.4521, 0, 0.7124], ["Al", "2a", 0, 0, 0], ["Ir", "4i", 0.3342, 0, 1.0003], ["O", "4e", 0.25, 0.25, 0], ["O", "4i", 0.0512, 0, 0.309], ["O", "4i", 0.2813, 0, 0.6766], ["O", "4i", 0.3892, 0, 0.3226], ["O", "8j", 0.082, 0.2469, -0.0001]], "relaxed_in": "r²SCAN", "starting_structure": "a guess, made by putting other elements into another crystal's structure, and relaxing or resizing it with learned potentials"}, "values": {"has_imaginary_modes": false, "highest_frequency_cm-1": 799, "optical_frequencies_at_gamma_cm-1": [90, 105, 112, 115, 118, 119, 119, 121, 122, 128, 141, 141, 147, 149, 151, 159, 159, 163, 178, 182, 182, 183, 193, 206, 214, 223, 234, 247, 255, 262, 270, 289, 290, 305, 314, 327, 330, 332, 333, 333, 345, 346, 380, 394, 400, 403, 414, 419, 439, 472, 496, 518, 536, 589, 633, 644, 675, 702, 735, 799], "frequencies_at_zone_boundary_cm-1": {"q = (1, 0, 0)": [57, 61, 75, 75, 75, 106, 109, 110, 110, 113, 123, 128, 128, 130, 132, 143, 145, 146, 151, 162, 168, 172, 174, 181, 201, 204, 211, 216, 219, 242, 267, 270, 270, 281, 288, 300, 301, 314, 315, 319, 328, 334, 337, 341, 364, 381, 398, 411, 414, 418, 433, 437, 475, 503, 518, 555, 557, 584, 698, 701, 702, 744, 792], "q = (1, 0, 1/2)": [63, 67, 84, 86, 89, 98, 111, 114, 116, 119, 119, 126, 128, 131, 138, 145, 148, 149, 151, 165, 166, 171, 171, 178, 191, 200, 202, 203, 216, 234, 256, 267, 286, 286, 291, 303, 305, 318, 318, 324, 324, 327, 332, 340, 362, 386, 387, 416, 416, 424, 427, 432, 476, 503, 537, 556, 576, 579, 697, 701, 702, 744, 789], "q = (0, 0, 1/2)": [65, 66, 91, 95, 98, 100, 105, 108, 122, 122, 126, 128, 130, 138, 139, 140, 147, 151, 157, 165, 169, 178, 179, 180, 184, 191, 206, 209, 220, 229, 239, 241, 248, 282, 296, 298, 302, 317, 322, 328, 329, 335, 340, 345, 349, 384, 393, 394, 411, 414, 423, 435, 471, 514, 522, 567, 604, 633, 644, 677, 702, 735, 791], "q = (1/2, 1/2, 0)": [90, 91, 93, 94, 102, 105, 115, 116, 121, 123, 127, 130, 130, 131, 138, 145, 152, 160, 162, 171, 176, 181, 186, 189, 200, 210, 217, 221, 230, 254, 264, 265, 272, 287, 288, 288, 314, 318, 320, 335, 337, 338, 342, 347, 353, 383, 395, 403, 411, 413, 437, 450, 475, 514, 530, 543, 555, 610, 679, 700, 762, 771, 789], "q = (1/2, 1/2, 1/2)": [92, 92, 101, 102, 103, 110, 112, 118, 118, 121, 125, 129, 136, 140, 142, 145, 157, 161, 163, 169, 170, 176, 183, 187, 193, 196, 202, 216, 232, 255, 263, 265, 281, 287, 292, 293, 317, 320, 321, 335, 336, 339, 344, 346, 352, 383, 401, 414, 415, 421, 423, 436, 483, 514, 527, 544, 559, 610, 678, 700, 762, 770, 787]}, "dispersion_cm-1": {"(ζ, 0, 0)": {"ζ = 0": [0, 0, 0, 90, 105, 112, 115, 118, 119, 119, 121, 122, 128, 141, 141, 147, 149, 151, 159, 159, 163, 178, 182, 182, 183, 193, 206, 214, 223, 234, 247, 255, 262, 270, 289, 290, 305, 314, 327, 330, 332, 333, 333, 345, 346, 380, 394, 400, 403, 414, 419, 439, 472, 496, 517, 536, 589, 633, 644, 675, 702, 735, 799], "ζ = 1/2*": [35, 37, 64, 87, 88, 104, 112, 112, 114, 120, 121, 122, 129, 132, 139, 145, 145, 148, 156, 163, 166, 172, 178, 182, 197, 200, 205, 212, 221, 250, 257, 260, 264, 274, 290, 290, 304, 314, 320, 326, 329, 334, 334, 343, 356, 380, 398, 405, 408, 417, 424, 437, 473, 500, 516, 546, 585, 588, 679, 688, 703, 740, 796], "ζ = 1": [57, 61, 75, 75, 75, 106, 109, 110, 110, 113, 123, 128, 128, 130, 132, 143, 145, 146, 151, 162, 168, 172, 174, 181, 201, 204, 211, 216, 219, 242, 267, 270, 270, 281, 288, 300, 301, 314, 315, 319, 328, 334, 337, 341, 364, 381, 398, 411, 414, 418, 433, 437, 475, 503, 518, 555, 557, 584, 698, 701, 702, 744, 792]}, "(0, ζ, 0)": {"ζ = 0": [0, 0, 0, 90, 105, 112, 115, 118, 119, 119, 121, 122, 128, 141, 141, 147, 149, 151, 159, 159, 163, 178, 182, 182, 183, 193, 206, 214, 223, 234, 247, 255, 262, 270, 289, 290, 305, 314, 327, 330, 332, 333, 333, 345, 346, 380, 394, 400, 403, 414, 419, 439, 472, 496, 517, 536, 589, 633, 644, 675, 702, 735, 799], "ζ = 1/2*": [87, 87, 96, 97, 104, 105, 113, 116, 119, 123, 124, 126, 134, 135, 138, 146, 156, 163, 165, 165, 169, 180, 183, 194, 198, 216, 219, 219, 232, 252, 264, 264, 272, 287, 287, 290, 314, 316, 321, 334, 336, 340, 341, 347, 353, 381, 395, 404, 412, 424, 426, 450, 474, 513, 529, 547, 554, 609, 688, 690, 765, 769, 789], "ζ = 1": [57, 61, 75, 75, 75, 106, 109, 110, 110, 113, 123, 128, 128, 130, 132, 143, 145, 146, 151, 162, 168, 172, 174, 181, 201, 204, 211, 216, 219, 242, 267, 270, 270, 281, 288, 300, 301, 314, 315, 319, 328, 334, 337, 341, 364, 381, 398, 411, 414, 418, 433, 437, 475, 503, 518, 555, 557, 584, 698, 701, 702, 744, 792]}, "(0, 0, ζ)": {"ζ = 0": [0, 0, 0, 90, 105, 112, 115, 118, 119, 119, 121, 122, 128, 141, 141, 147, 149, 151, 159, 159, 163, 178, 182, 182, 183, 193, 206, 214, 223, 234, 247, 255, 262, 270, 289, 290, 305, 314, 327, 330, 332, 333, 333, 345, 346, 380, 394, 400, 403, 414, 419, 439, 472, 496, 517, 536, 589, 633, 644, 675, 702, 735, 799], "ζ = 1/4*": [41, 41, 74, 93, 98, 107, 111, 111, 116, 122, 122, 124, 130, 131, 141, 145, 149, 149, 160, 164, 170, 174, 181, 181, 190, 195, 204, 214, 217, 229, 242, 249, 253, 278, 294, 294, 303, 315, 326, 327, 330, 335, 338, 344, 347, 382, 394, 396, 408, 415, 422, 435, 474, 509, 525, 538, 601, 633, 644, 676, 702, 735, 795], "ζ = 1/2": [65, 66, 91, 95, 98, 100, 105, 108, 122, 122, 126, 128, 130, 138, 139, 140, 147, 151, 157, 165, 169, 178, 179, 180, 184, 191, 206, 209, 220, 229, 239, 241, 248, 282, 296, 298, 302, 317, 322, 328, 329, 335, 340, 345, 349, 384, 393, 394, 411, 414, 423, 435, 471, 514, 522, 567, 604, 633, 644, 677, 702, 735, 791]}}, "density_of_states": {"bin_width_cm-1": 40, "percent_of_modes": [0, 2, 12, 14, 12, 6, 6, 8, 10, 4, 7, 2, 2, 3, 2, 1, 1, 3, 2, 3]}, "mean_frequency_cm-1": 299, "mean_frequency_by_element_cm-1": {"Sr": 140, "Al": 372, "Ir": 205, "O": 388}, "debye_temperature_of_the_mean_frequency_K": 573, "widest_gap_cm-1": 21, "branch_groups": [{"branches": 45, "range_cm-1": [0, 364], "kinetic_energy_percent": {"O": 46, "Sr": 40, "Ir": 12}}, {"branches": 7, "range_cm-1": [380, 450], "kinetic_energy_percent": {"O": 70, "Al": 27}}, {"branches": 1, "range_cm-1": [471, 483], "kinetic_energy_percent": {"O": 90}}, {"branches": 5, "range_cm-1": [496, 633], "kinetic_energy_percent": {"O": 95}}, {"branches": 4, "range_cm-1": [643, 771], "kinetic_energy_percent": {"O": 96}}, {"branches": 1, "range_cm-1": [785, 799], "kinetic_energy_percent": {"O": 98}}], "zero_point_energy_meV_per_atom": 55.6, "vibrational_free_energy_meV_per_atom": {"50 K": 55, "100 K": 53, "200 K": 42, "298 K": 22, "600 K": -77, "1000 K": -265}, "vibrational_entropy_J_per_K_mol_atoms": {"50 K": 1.5, "100 K": 6.1, "200 K": 15.6, "298 K": 23.2, "600 K": 38.7, "1000 K": 51.0}, "isochoric_heat_capacity_J_per_K_mol_atoms": {"50 K": 3.8, "100 K": 10.0, "200 K": 17.2, "298 K": 20.5, "600 K": 23.6, "1000 K": 24.4}, "isochoric_specific_heat_at_298_K_J_per_g_K": 0.381, "mean_on_site_force_constant_N_per_m": {"Sr": 113, "Al": 231, "Ir": 694, "O": 172}, "rms_displacement_along_one_axis_at_298_K_Å": {"Sr": 0.077, "Al": 0.063, "Ir": 0.05, "O": 0.089}, "rms_displacement_along_one_axis_at_0_K_Å": {"Sr": 0.039, "Al": 0.044, "Ir": 0.024, "O": 0.059}, "rms_displacement_by_axis_at_298_K_Å": {"Sr": {"a": 0.081, "b": 0.081, "c": 0.069}, "Al": {"a": 0.06, "b": 0.06, "c": 0.067}, "Ir": {"a": 0.047, "b": 0.048, "c": 0.053}, "O": {"a": 0.09, "b": 0.09, "c": 0.087}}}, "ground_state": {"method": "r²SCAN", "program": "dft", "energy_above_hull_meV_per_atom": 0, "magnetic_order": "ferromagnetic", "kind_of_order_is_decided_in_this_method": false}, "notes_on_the_results": {"notes": ["The zone's boundary is listed only where a wave doubles the cell. The softest mode there has 49% of its kinetic energy on O, 27% on Ir and 24% on Sr, and moves the atoms mostly along b. O moves furthest.", "It's calculated as a metal, without LO–TO splitting, so if the real crystal has a gap, the top of each band of modes may be too low.", "The forces are those of its calculated ferromagnetic order at 0 K.", "The remaining notes are on the crystal's structure and ground state.", "The magnetic order is undecided, since the lowest states are too close to rank with confidence.", "Spin–orbit coupling takes the ground state's density of states at the Fermi level from 0.06 to 0.16 per eV per atom."]}, "run_times": {"this_property": ["r²SCAN single point, 173 runs (spin-polarised): from 40 s (21 atoms, 192 k-points) to 2.6 min (42 atoms, 96 k-points) on 16 vCPUs (AMD EPYC), summing to 5.1 h.", "phonopy, phonon spectrum and thermal properties from given force constants (21 atoms): 3 s on 4 vCPUs (AMD EPYC).", "phonopy, phonon density of states from given force constants (21 atoms): 2 s on 4 vCPUs (AMD EPYC).", "phonopy, phonon dispersion from given force constants (21 atoms): 2 s on 4 vCPUs (AMD EPYC).", "Together these used 81 vCPU-hours."]}}